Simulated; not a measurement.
{"material": "Pmn2₁ Ag₃PSe₄(110) on P2₁/c HfO₂(10-1)", "family": "junctions of semiconductors and insulators", "design": {"substrate": "HfO2", "film": "Ag3PSe4", "fit": 1}, "method": "One abrupt interface between two stoichiometric slabs in vacuum, at 0 K, with the film strained to the substrate. Indices are on the axes of each space group's standard setting. Each crystal was relaxed beforehand in r²SCAN+rVV10 in VASP. The learned potential PET-MAD ranked its faces and endings, and with D3 chose the arrangement, and but for magnetic metals and some other magnets set the film's thinning and inner displacements and each slab's far face, which DFT holds as they are. r²SCAN+rVV10 in our DFT code (PAW, 480 eV, dipole correction) relaxed up to 6 Å on each side of the interface, and the same atoms of each slab alone, for up to three pairs of endings. The values are those of the pair with the highest work of separation less the cost of its two cuts, which is the potential's less what the bare slabs gain in DFT. Band edges are those of the unstrained bulk crystals in HSE06, plus any spin–orbit shift from r²SCAN in VASP, lined up by the atoms' potentials in each slab's middle, and followed to the interface along any field there.", "check_against_measurements": {"summary": "The valence offsets were compared with published measurements on 103 pairs, whatever face was measured, and the conduction offsets on 40, many of them derived from measured gaps. They were 0.91 and 0.93 eV off (root mean square). Half of the valence offsets were within 0.38 eV, but 19 missed by over 1 eV, and the worst by 3.9 eV. Sorted afterwards, those with a face that is said to be made neutral by a partly filled plane, or with a warning of a field, did no better than predicting no change, and those with a gap of over 6 eV were about 1.2 eV off. The work and the dipole are unchecked. About a fifth of the library was added after this comparison: most of its magnets, ordered alloys and semimetals, every crystal of over 24 atoms, and those with Pr, Nd or a noble gas.", "properties": {"valence offset": {"bar": "missed, with a mean error in a change of 0.92 eV, against a bar of 0.35 and 1.76 for predicting no change", "least_change_taken_as_resolved": "0.95 eV"}, "conduction offset": {"bar": "missed, with a mean error in a change of 0.70 eV, against a bar of 0.35 and 1.42 for predicting no change", "least_change_taken_as_resolved": "0.95 eV"}}}, "warnings": ["Nothing tests how far the two crystals would react in time, or whether this interface could be grown. Other faces, endings or oxygen contents can give very different values."], "caution": "Some of these results are doubtful; see the notes after them.", "substrate": {"formula": "HfO2", "space_group": "P2_1/c", "lattice_lengths_A": [5.093, 5.17, 5.267], "face": "(10-1)", "cells_in_the_ending": 1, "outer_planes_before_relaxing": "O, HfO at 0.7 Å, HfO at 1.1 Å, O₂ at 1.9 Å (the cut goes through a plane of O₂, and leaves it partly filled, with O)", "on_the_relaxed_bare_face": "each element's outermost atom lies at a depth of 0.0 Å for O and 1.0 Å for Hf", "hse06_gap_eV": 5.67, "r2scan_rvv10_gap_without_spin_orbit_coupling_eV": 4.57, "spin_orbit_coupling_included": true, "bare_ionisation_energy_eV": 7.58, "bare_electron_affinity_eV": 1.92}, "film": {"formula": "Ag3PSe4", "space_group": "Pmn2_1", "lattice_lengths_A": [7.972, 7.166, 6.817], "face": "(110)", "cells_in_the_ending": 1, "outer_planes_before_relaxing": "AgSe, AgSe at 0.4 Å, Ag at 0.9 Å, Se at 1.4 Å", "on_the_relaxed_bare_face": "each element's outermost atom lies at a depth of 0.0 Å for Se, 0.8 Å for Ag and 1.7 Å for P", "note": "The lattice lengths are the unstrained crystal's, and the bare levels the strained film's.", "hse06_gap_eV": 1.33, "r2scan_rvv10_gap_without_spin_orbit_coupling_eV": 0.7, "spin_orbit_coupling_included": true, "bare_ionisation_energy_eV": 5.57, "bare_electron_affinity_eV": 4.24}, "fit": "1 cell of Ag₃PSe₄(110) on 2 of HfO₂(10-1), with [001] along [101], in 69.3 Å² and 200 atoms; the film is strained by −1.7% and −3.5% in the plane and +3.0% along its normal", "values": {"valence_offset_eV": 2.25, "conduction_offset_eV": -2.09, "work_of_separation_J_per_m2": 0.59, "shortest_distance_across_A": 2.26, "interface_dipole_eV": 0.24, "alignment": "straddling (type I), with the lower conduction edge in Ag₃PSe₄ and the higher valence edge in Ag₃PSe₄"}, "standard_errors": {}, "definitions": {"valence_offset_eV": "The film's valence edge less the substrate's.", "conduction_offset_eV": "The film's conduction edge less the substrate's.", "work_of_separation_J_per_m2": "The energy to part the interface into two relaxed slabs, with the film still strained.", "shortest_distance_across_A": "The shortest distance between an atom of the substrate and one of the film.", "interface_dipole_eV": "How far joining raises the film's levels against the substrate's, from where a common vacuum level puts them."}, "search": ["the learned potential PET-MAD, with D3's dispersion, relaxed 32 placings, and has a work of separation of 0.60 J/m² for this one", "HfO₂ ends, before relaxing and in one cell of its face, in O, HfO at 0.7 Å, HfO at 1.1 Å, O₂ at 1.9 Å (the cut goes through a plane of O₂, and leaves it partly filled, with O)", "Ag₃PSe₄ ends, before relaxing and in one cell of its face, in AgSe, AgSe at 0.4 Å, Ag at 0.9 Å, Se at 1.4 Å"], "other_endings": [], "bonding": "shortest distance across 2.26 Å (Ag–O, the film's atom first); contacts within 1.17 times their covalent radii and 0.7 Å of both atoms' shortest: Ag–O 2.9 per nm² at 2.26–2.36 Å, Se–Hf 2.9 per nm² at 2.80–3.43 Å", "structure": {"cell_A": [[0.0, 6.701, 0.0], [-10.341, 0.0, 0.0], [0.0, 0.0, 60.48]], "symbols": "O Hf O O Hf O O Hf O O Hf O O Hf O O Hf O O Hf O O Hf O O Hf O O Hf O O Hf O O Hf O O Hf O O Hf O O Hf O O Hf O O Hf O O Hf O O Hf O O Hf O O Hf O O Hf O O Hf O O Hf O O Hf O O Hf O O Hf O O Hf O O Hf O O Hf O O Hf O O Hf O O Hf O O Hf O O Hf O O Hf O O Hf O O Hf O O Hf O O Hf O Ag Se Ag Se Ag Se P Se Se P Se Ag Ag Se Se Ag Ag Se Ag Se Ag Se P Se Se P Se Ag Ag Se Se Ag Ag Se Ag Se Ag Se P Se Se P Se Ag Ag Se Se Ag Ag Se Ag Se Ag Se P Se Se P Se Ag Se Ag Se Ag Ag Se Ag Se Ag Se P Se Se P Se Ag Ag Se Se Ag", "substrate_atoms": 120, "positions_from_the_learned_potential_A": [[-0.41, 5.87, 6.52], [-0.17, 0.94, 7.45], [-1.22, 2.89, 7.42], [-3.94, 2.55, 7.64], [-5.08, 4.4, 7.83], [-4.2, 6.37, 8.47], [-1.67, 0.72, 8.68], [-2.43, 2.69, 9.12], [-1.32, 4.68, 9.33], [-3.84, 4.21, 9.66], [-2.79, 6.15, 9.88], [-3.46, 1.39, 10.4], [-0.88, 2.51, 10.6], [-0.22, 4.4, 11.24], [-1.24, 6.39, 11.39], [-3.92, 5.92, 11.66], [-4.96, 1.22, 11.77], [-4.32, 3.14, 12.43], [-1.74, 4.24, 12.59], [-2.37, 6.17, 13.23], [-1.33, 1.45, 13.37], [-3.84, 0.97, 13.63], [-2.8, 2.94, 13.77], [-3.43, 4.88, 14.41], [-0.85, 5.98, 14.57], [-0.21, 1.21, 15.2], [-1.25, 3.19, 15.34], [-3.92, 2.71, 15.61], [-4.96, 4.68, 15.75], [-4.32, 6.62, 16.38], [-1.74, 1.02, 16.54], [-2.37, 2.96, 17.18], [-1.33, 4.93, 17.32], [-3.84, 4.45, 17.58], [-2.8, 6.43, 17.72], [-3.43, 1.66, 18.36], [-0.85, 2.76, 18.52], [-0.21, 4.7, 19.15], [-1.25, 6.67, 19.29], [-3.92, 6.19, 19.55], [-4.96, 1.47, 19.7], [-4.32, 3.4, 20.33], [-1.74, 4.5, 20.49], [-2.37, 6.43, 21.15], [-1.32, 1.71, 21.29], [-3.82, 1.25, 21.52], [-2.8, 3.23, 21.67], [-3.46, 5.12, 22.3], [-0.91, 6.27, 22.58], [-0.22, 1.48, 23.12], [-1.25, 3.42, 23.29], [-3.87, 2.96, 23.58], [-4.98, 4.95, 23.74], [-4.19, 0.21, 24.2], [-1.56, 1.3, 24.66], [-2.48, 3.27, 25.09], [-1.39, 5.14, 25.29], [-3.83, 4.75, 25.48], [-2.84, 0.01, 25.58], [-3.25, 1.88, 26.39], [-5.58, 5.87, 6.52], [-5.34, 0.94, 7.45], [-6.39, 2.89, 7.42], [-9.11, 2.55, 7.64], [-10.25, 4.4, 7.83], [-9.37, 6.37, 8.47], [-6.84, 0.72, 8.68], [-7.6, 2.69, 9.12], [-6.49, 4.68, 9.33], [-9.01, 4.21, 9.66], [-7.96, 6.15, 9.88], [-8.63, 1.39, 10.4], [-6.05, 2.51, 10.6], [-5.39, 4.4, 11.24], [-6.41, 6.39, 11.39], [-9.09, 5.92, 11.66], [-10.13, 1.22, 11.77], [-9.49, 3.14, 12.43], [-6.91, 4.24, 12.59], [-7.54, 6.17, 13.23], [-6.5, 1.45, 13.37], [-9.01, 0.97, 13.63], [-7.97, 2.94, 13.77], [-8.6, 4.88, 14.41], [-6.02, 5.98, 14.57], [-5.38, 1.21, 15.2], [-6.42, 3.19, 15.34], [-9.09, 2.71, 15.61], [-10.13, 4.68, 15.75], [-9.49, 6.62, 16.38], [-6.91, 1.02, 16.54], [-7.54, 2.96, 17.18], [-6.5, 4.93, 17.32], [-9.01, 4.45, 17.58], [-7.97, 6.43, 17.72], [-8.6, 1.66, 18.36], [-6.02, 2.76, 18.52], [-5.38, 4.7, 19.15], [-6.42, 6.67, 19.29], [-9.09, 6.19, 19.55], [-10.13, 1.47, 19.7], [-9.49, 3.4, 20.33], [-6.91, 4.5, 20.49], [-7.56, 6.42, 21.15], [-6.51, 1.7, 21.26], [-9.02, 1.24, 21.55], [-7.98, 3.23, 21.67], [-8.65, 5.12, 22.33], [-6.03, 6.25, 22.5], [-5.37, 1.49, 23.04], [-6.39, 3.42, 23.21], [-9.06, 2.95, 23.57], [-10.18, 4.97, 23.81], [-9.4, 0.22, 24.28], [-6.72, 1.27, 24.49], [-7.62, 3.26, 25.01], [-6.51, 5.1, 25.17], [-8.97, 4.73, 25.47], [-7.88, 6.68, 25.52], [-8.13, 1.86, 26.37], [-1.03, 0.33, 53.13], [-1.86, 2.6, 53.96], [-10.08, 3.21, 52.66], [-9.22, 5.63, 53.21], [-5.08, 0.34, 51.57], [-5.14, 2.6, 52.78], [-3.11, 3.32, 52.28], [-3.18, 5.53, 52.58], [-8.58, 1.84, 51.13], [-8.81, 6.33, 51.17], [-6.84, 5.42, 50.69], [-6.16, 2.83, 50.44], [-2.31, 0.03, 50.37], [-2.52, 2.64, 50.2], [-10.32, 5.65, 49.69], [-10.26, 2.98, 49.47], [-5.95, 6.1, 48.4], [-6.25, 2.15, 47.99], [-3.99, 3.36, 47.94], [-3.35, 5.86, 47.88], [-9.52, 0.05, 47.51], [-9.61, 2.56, 46.87], [-7.51, 3.18, 46.48], [-7.45, 5.4, 46.41], [-2.85, 2.05, 45.87], [-2.81, 6.54, 45.82], [-0.71, 5.88, 45.46], [-0.78, 3.37, 44.77], [-6.33, 0.04, 44.33], [-7.0, 2.51, 44.41], [-4.08, 5.54, 44.29], [-4.43, 2.82, 43.93], [-0.23, 6.1, 42.91], [-0.53, 2.15, 42.5], [-8.62, 3.36, 42.45], [-7.97, 5.86, 42.4], [-3.8, 0.05, 42.02], [-3.89, 2.56, 41.38], [-1.79, 3.18, 40.99], [-1.73, 5.4, 40.92], [-7.47, 2.05, 40.38], [-7.43, 6.54, 40.33], [-5.33, 5.88, 39.97], [-5.4, 3.37, 39.29], [-0.61, 0.04, 38.84], [-1.28, 2.51, 38.92], [-8.7, 5.54, 38.81], [-9.05, 2.82, 38.44], [-4.85, 6.1, 37.42], [-5.15, 2.15, 37.02], [-2.9, 3.36, 36.96], [-2.25, 5.86, 36.91], [-8.42, 0.05, 36.53], [-8.51, 2.56, 35.89], [-6.41, 3.18, 35.5], [-6.35, 5.4, 35.43], [-1.75, 2.05, 34.89], [-1.71, 6.54, 34.84], [-9.95, 5.88, 34.48], [-10.02, 3.37, 33.8], [-5.9, 2.51, 33.43], [-5.23, 0.04, 33.35], [-2.98, 5.54, 33.32], [-3.33, 2.82, 32.95], [-9.07, 5.8, 31.97], [-9.98, 1.98, 31.54], [-7.71, 3.17, 31.45], [-6.54, 5.54, 31.36], [-3.0, 0.01, 30.93], [-3.02, 2.58, 30.42], [-0.92, 3.16, 30.1], [-0.74, 5.36, 30.34], [-6.1, 1.93, 29.54], [-6.18, 6.42, 29.31], [-4.2, 5.74, 28.6], [-4.28, 3.13, 27.96], [-9.95, 0.28, 28.6], [-0.42, 2.62, 28.01], [-7.84, 5.58, 28.08], [-8.22, 2.91, 28.47]], "relaxed_positions_A": [[-0.41, 5.87, 6.52], [-0.17, 0.94, 7.45], [-1.22, 2.89, 7.42], [-3.94, 2.55, 7.64], [-5.08, 4.4, 7.83], [-4.2, 6.37, 8.47], [-1.67, 0.72, 8.68], [-2.43, 2.69, 9.12], [-1.32, 4.68, 9.33], [-3.84, 4.21, 9.66], [-2.79, 6.15, 9.88], [-3.46, 1.39, 10.4], [-0.88, 2.51, 10.6], [-0.22, 4.4, 11.24], [-1.24, 6.39, 11.39], [-3.92, 5.92, 11.66], [-4.96, 1.22, 11.77], [-4.32, 3.14, 12.43], [-1.74, 4.24, 12.59], [-2.37, 6.17, 13.23], [-1.33, 1.45, 13.37], [-3.84, 0.97, 13.63], [-2.8, 2.94, 13.77], [-3.43, 4.88, 14.41], [-0.85, 5.98, 14.57], [-0.21, 1.21, 15.2], [-1.25, 3.19, 15.34], [-3.92, 2.71, 15.61], [-4.96, 4.68, 15.75], [-4.32, 6.62, 16.38], [-1.74, 1.02, 16.54], [-2.37, 2.96, 17.18], [-1.33, 4.93, 17.32], [-3.84, 4.45, 17.58], [-2.8, 6.43, 17.72], [-3.43, 1.66, 18.36], [-0.85, 2.76, 18.52], [-0.21, 4.7, 19.15], [-1.25, 6.67, 19.29], [-3.92, 6.19, 19.55], [-4.96, 1.47, 19.7], [-4.32, 3.4, 20.33], [-1.74, 4.5, 20.49], [-2.37, 6.43, 21.15], [-1.33, 1.72, 21.28], [-3.82, 1.25, 21.52], [-2.79, 3.24, 21.67], [-3.44, 5.13, 22.3], [-0.9, 6.27, 22.56], [-0.22, 1.48, 23.11], [-1.25, 3.43, 23.29], [-3.88, 2.97, 23.57], [-4.98, 4.96, 23.73], [-4.21, 0.22, 24.2], [-1.6, 1.3, 24.62], [-2.48, 3.28, 25.08], [-1.39, 5.15, 25.28], [-3.83, 4.76, 25.46], [-2.85, 0.01, 25.57], [-3.26, 1.89, 26.37], [-5.58, 5.87, 6.52], [-5.34, 0.94, 7.45], [-6.39, 2.89, 7.42], [-9.11, 2.55, 7.64], [-10.25, 4.4, 7.83], [-9.37, 6.37, 8.47], [-6.84, 0.72, 8.68], [-7.6, 2.69, 9.12], [-6.49, 4.68, 9.33], [-9.01, 4.21, 9.66], [-7.96, 6.15, 9.88], [-8.63, 1.39, 10.4], [-6.05, 2.51, 10.6], [-5.39, 4.4, 11.24], [-6.41, 6.39, 11.39], [-9.09, 5.92, 11.66], [-10.13, 1.22, 11.77], [-9.49, 3.14, 12.43], [-6.91, 4.24, 12.59], [-7.54, 6.17, 13.23], [-6.5, 1.45, 13.37], [-9.01, 0.97, 13.63], [-7.97, 2.94, 13.77], [-8.6, 4.88, 14.41], [-6.02, 5.98, 14.57], [-5.38, 1.21, 15.2], [-6.42, 3.19, 15.34], [-9.09, 2.71, 15.61], [-10.13, 4.68, 15.75], [-9.49, 6.62, 16.38], [-6.91, 1.02, 16.54], [-7.54, 2.96, 17.18], [-6.5, 4.93, 17.32], [-9.01, 4.45, 17.58], [-7.97, 6.43, 17.72], [-8.6, 1.66, 18.36], [-6.02, 2.76, 18.52], [-5.38, 4.7, 19.15], [-6.42, 6.67, 19.29], [-9.09, 6.19, 19.55], [-10.13, 1.47, 19.7], [-9.49, 3.4, 20.33], [-6.91, 4.5, 20.49], [-7.55, 6.42, 21.15], [-6.51, 1.72, 21.25], [-9.01, 1.24, 21.55], [-7.98, 3.23, 21.67], [-8.63, 5.14, 22.34], [-6.01, 6.25, 22.47], [-5.37, 1.49, 23.03], [-6.39, 3.43, 23.21], [-9.07, 2.96, 23.57], [-10.18, 4.97, 23.81], [-9.43, 0.23, 24.29], [-6.77, 1.27, 24.43], [-7.62, 3.27, 25.01], [-6.51, 5.12, 25.15], [-8.97, 4.74, 25.46], [-7.88, 6.68, 25.51], [-8.09, 1.87, 26.37], [-1.02, 0.32, 53.11], [-1.85, 2.58, 53.95], [-10.07, 3.2, 52.64], [-9.21, 5.62, 53.19], [-5.06, 0.33, 51.55], [-5.12, 2.59, 52.76], [-3.1, 3.3, 52.27], [-3.16, 5.52, 52.56], [-8.57, 1.82, 51.11], [-8.8, 6.32, 51.15], [-6.82, 5.4, 50.67], [-6.15, 2.82, 50.42], [-2.3, 0.02, 50.35], [-2.51, 2.63, 50.18], [-10.31, 5.64, 49.67], [-10.25, 2.96, 49.45], [-5.93, 6.09, 48.38], [-6.24, 2.13, 47.98], [-3.98, 3.34, 47.92], [-3.33, 5.85, 47.87], [-9.51, 0.03, 47.49], [-9.6, 2.54, 46.85], [-7.5, 3.17, 46.46], [-7.44, 5.38, 46.39], [-2.84, 2.03, 45.85], [-2.8, 6.52, 45.8], [-0.7, 5.86, 45.44], [-0.77, 3.36, 44.76], [-6.32, 0.03, 44.31], [-6.98, 2.5, 44.39], [-4.06, 5.52, 44.28], [-4.42, 2.8, 43.91], [-0.21, 6.09, 42.89], [-0.52, 2.13, 42.49], [-8.6, 3.34, 42.43], [-7.96, 5.85, 42.38], [-3.79, 0.03, 42.0], [-3.88, 2.54, 41.36], [-1.78, 3.17, 40.97], [-1.72, 5.38, 40.91], [-7.46, 2.03, 40.36], [-7.42, 6.52, 40.31], [-5.32, 5.86, 39.95], [-5.39, 3.36, 39.27], [-0.6, 0.03, 38.82], [-1.26, 2.5, 38.9], [-8.69, 5.52, 38.79], [-9.04, 2.8, 38.42], [-4.84, 6.09, 37.4], [-5.14, 2.13, 37.0], [-2.88, 3.34, 36.95], [-2.24, 5.85, 36.89], [-8.41, 0.03, 36.51], [-8.5, 2.54, 35.87], [-6.4, 3.17, 35.49], [-6.34, 5.38, 35.42], [-1.74, 2.03, 34.87], [-1.7, 6.52, 34.82], [-9.94, 5.86, 34.46], [-10.01, 3.36, 33.78], [-5.89, 2.5, 33.41], [-5.22, 0.03, 33.34], [-2.97, 5.52, 33.3], [-3.32, 2.8, 32.93], [-9.02, 5.78, 31.99], [-10.0, 1.95, 31.52], [-7.73, 3.14, 31.51], [-6.51, 5.5, 31.35], [-3.01, -0.02, 30.87], [-3.01, 2.56, 30.4], [-0.91, 3.15, 30.07], [-0.71, 5.34, 30.35], [-6.1, 1.91, 29.56], [-6.18, 6.41, 29.31], [-4.22, 5.73, 28.55], [-4.31, 3.1, 27.96], [-9.97, 0.28, 28.58], [-0.4, 2.64, 27.98], [-7.84, 5.58, 28.08], [-8.18, 2.94, 28.48]], "largest_force_eV_per_A": 0.056}, "notes_on_the_results": {"warnings": ["HfO₂'s bare levels, and so the dipole, are those of its partly filled plane, and may be far from a real surface's. So may the line-up, where the crystals hardly bond.", "Alone, the slab of Ag₃PSe₄ has rearranged, moving an atom of Ag by 1.5 Å. Its bare levels are that slab's, and the work is measured against it.", "In the joined cell, through much of the slab of Ag₃PSe₄, some distances between neighbours have changed by about 0.3 Å beyond any strain, so it may no longer have the structure that is named."]}, "run_times": ["structure search with the learned potential PET-MAD and D3 (200 atoms): 482 s on 16 vCPUs (Intel Xeon).", "r²SCAN+rVV10 potentials and edges of a bulk crystal in our DFT code, 2 runs (12 to 16 atoms): 12 to 13 s each on 16 vCPUs (AMD EPYC).", "HSE06 band edges of a bulk crystal in our DFT code, 2 runs (12 to 16 atoms): 9 to 16 s each on 16 vCPUs (AMD EPYC).", "r²SCAN+rVV10 relaxation of a slab in our DFT code, 3 runs (80 to 200 atoms): 263 to 2,973 s each on 16 vCPUs (Intel Xeon).", "r²SCAN+rVV10 single point of a slab in our DFT code, 3 runs (80 to 200 atoms): 143 to 1,032 s each on 16 vCPUs (Intel Xeon)."]}